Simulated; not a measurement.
{"property": "ideal tensile strength", "host": "Mo", "host_structure": "bcc", "load": "tension along [1 0 0]", "guest": "Be on 1 of 16 Mo sites", "cell": "Mo15Be", "series": ["The ideal strength of bcc Mo in tension along [1 0 0], with a guest on 1 of 16 Mo sites", "The ideal strength of bcc Mo in tension along [1 0 0], by its share of Be on Mo sites"], "definition": "The crystal is stretched along [1 0 0], which is z, with its atoms and the other five stresses relaxed. The x axis is along [0 1 0]. The guests form an ordered, neutral superlattice, whether or not so much would dissolve. Its planes of guests can set the peak, so a random solution's strength may be quite different. The ideal strength is the first peak of the true stress against the engineering strain, along a path that keeps the cell's periodicity and the symmetry that the load leaves. It is an upper bound for a crystal with no defects, and real ones usually fail far below it.", "method": "r²SCAN, PBEsol and RPBE each relaxed the crystal and followed its own path, in VASP 6.6.1 (a patched build), in a cell of 16 atoms with 432 k-points and Methfessel–Paxton smearing of 0.2 eV. All values are from plane waves to 600 eV and the PAW datasets Mo_sv_GW and Be. Stresses were corrected for the basis's Pulay stress. An optimiser of ours relaxed whatever the load's symmetry leaves free, until what was left should change the stress by about 1% or 0.02 GPa, though a point, even the peak, can be some 6% high where the crystal is about to give way. The highest point was then nudged, within that symmetry, and relaxed again more tightly. A fall of under 2% or 0.12 GPa isn't counted as a peak. The peak is the highest calculated point, so its strain can be off by half a step, and its stress can be about 2% low. The runs had no spin, and at the highest stress a start from parallel moments found no lower state. With no load, the cell was also relaxed from a shake, which found nothing over 0.015 eV lower. The pure host's path, on its own usual k-mesh, was tested near its highest stress, and further back if it was unstable there. The test took the phonons by finite displacements (Phonopy), at the 32 wavevectors of a supercell of 32 atoms with 216 k-points, and long waves in every direction from the elastic constants under that stress. It misses instabilities at other wavevectors, and any that has healed by that strain. Wavevectors are in the conventional cell's reciprocal vectors. There is no spin–orbit coupling, zero-point motion or temperature.", "known_errors": "Values of this sort haven't been checked against measurements. In a sample of cases, a finer k-mesh with less smearing moved most peaks by under 1%, but several metals' by up to 7%. Where a curve pauses, the mesh can also decide whether that pause counts as the first peak, and so change the value severalfold. Single points in a second code, our DFT code, on the same structures gave most peak stresses within 2%, and all over 1 GPa within 6%. A metal's first slope is less certain than its peak. In tests of a metal with a guest, the finer mesh moved changes from the pure host of under 20% by up to 2 percentage points, so a smaller change means little.", "peak_stress_GPa": {"r2SCAN": 26.6, "PBEsol": 25.4, "RPBE": 23.1}, "agreement": "The methods span 3.5 GPa, or 14% of their mean size.", "strain_at_the_peak_percent": {"r2SCAN": 12.5, "PBEsol": 12.5, "RPBE": 12.5}, "how_the_path_ends": {"r2SCAN, PBEsol and RPBE": "The stress passes through a smooth peak."}, "earlier_instability": "Whether a distortion that the path forbids sets in earlier wasn't tested. In r²SCAN, in the pure host, no tested phonon or long wave is clearly unstable at a strain of 12.5%, where the stress is 100% of its highest.", "pure_host_peak_stress_on_the_same_k_points_GPa": {"r2SCAN": 31.6, "PBEsol": 30.1, "RPBE": 27.4}, "change_from_the_pure_host_percent": {"r2SCAN": -15.8, "PBEsol": -15.5, "RPBE": -15.6}, "agreement_on_the_change": "The methods agree on the sign. They span 0.3 percentage points, or 2% of their mean size.", "unstrained_crystal": {"space_group": "Pm-3m (221)", "conventional_cell_to_which_the_indices_refer_as_a_mean_over_the_supercell": {"r2SCAN": {"a_ang": 3.13}, "PBEsol": {"a_ang": 3.109}, "RPBE": {"a_ang": 3.154}}, "volume_that_the_guest_adds_good_to_about_1_r2SCAN_ang3": -5.1, "structure_r2SCAN": {"cell_ang": [[0.0, 6.26, 0.0], [6.26, 0.0, 0.0], [0.0, 0.0, -6.26]], "atoms_ang": ["Mo 1.563 4.697 -4.697", "Mo 4.697 1.563 -4.697", "Mo 0.000 0.000 -3.130", "Mo 1.563 1.563 -1.563", "Mo 3.130 0.000 0.000", "Mo 0.000 3.130 0.000", "Mo 1.563 1.563 -4.697", "Mo 3.130 3.130 -3.130", "Mo 4.697 1.563 -1.563", "Mo 1.563 4.697 -1.563", "Mo 3.130 3.130 0.000", "Mo 4.697 4.697 -4.697", "Mo 0.000 3.130 -3.130", "Mo 3.130 0.000 -3.130", "Mo 4.697 4.697 -1.563", "Be 0.000 0.000 0.000"]}}, "path_r2SCAN": {"columns": ["strain_percent", "stress_GPa", "energy_meV_per_atom", "volume_change_percent", "strain_along_x_percent", "strain_along_y_percent", "the_Mo–Mo_bond_that_stretches_most_ang"], "rows": ["0.0 | 0.03 | 0.0 | 0.0 | 0.0 | 0.0 | 3.126", "1.0 | 3.52 | 1.7 | 0.5 | -0.3 | -0.3 | 3.159", "2.5 | 8.39 | 10.2 | 1.1 | -0.7 | -0.7 | 3.21", "5.0 | 15.3 | 38.3 | 2.3 | -1.3 | -1.3 | 3.293", "7.5 | 20.8 | 80.3 | 3.2 | -2.0 | -2.0 | 3.374", "10.0 | 24.9 | 132.7 | 4.1 | -2.7 | -2.7 | 3.454", "12.5 | 26.6 | 191.0 | 4.7 | -3.5 | -3.5 | 3.528", "13.8 | 26.5 | 220.5 | 4.8 | -4.0 | -4.0 | 3.568", "15.0 | 25.5 | 249.0 | 4.7 | -4.6 | -4.6 | 3.572"]}, "path_PBEsol_strain_percent_and_stress_GPa": "0.0 0.0; 1.0 3.4; 2.5 8.13; 5.0 15.0; 7.5 20.5; 10.0 24.4; 11.2 25.2; 12.5 25.4; 13.8 25.0; 15.0 23.2", "path_RPBE_strain_percent_and_stress_GPa": "0.0 0.0; 1.0 3.11; 2.5 7.42; 5.0 13.6; 7.5 18.5; 10.0 22.0; 11.2 22.9; 12.5 23.1; 13.8 22.8; 15.0 21.5", "at_the_highest_stress_r2SCAN": {"space_group": "P4/mmm (123)", "stresses_xx_yy_zz_yz_xz_xy_GPa_tension_positive": [0.0, 0.0, 26.6, 0.0, 0.0, 0.0], "bonds_in_the_cell_with_their_lengths_unstrained_and_here_ang": ["4 Mo–Mo: 3.13 to 3.53", "2 Mo–Be: 3.13 to 3.52", "6 Mo–Mo: 3.13 to 3.52", "4 Mo–Mo: 3.13 to 3.51", "16 Mo–Mo: 2.71 to 2.78", "16 Mo–Mo: 2.71 to 2.77", "16 Mo–Mo: 2.71 to 2.76", "3 more sets", "12 Mo–Mo: 3.13 to 3.02", "4 Mo–Be: 3.13 to 3.02", "8 Mo–Mo: 3.13 to 3.00"], "structure": {"cell_ang": [[0.0, 6.038, 0.0], [6.038, 0.0, 0.0], [0.0, 0.0, -7.043]], "atoms_ang": ["Mo 1.500 4.538 -5.278", "Mo 4.538 1.500 -5.278", "Mo 0.000 0.000 -3.521", "Mo 1.500 1.500 -1.764", "Mo 3.019 0.000 0.000", "Mo 0.000 3.019 0.000", "Mo 1.500 1.500 -5.278", "Mo 3.019 3.019 -3.521", "Mo 4.538 1.500 -1.764", "Mo 1.500 4.538 -1.764", "Mo 3.019 3.019 0.000", "Mo 4.538 4.538 -5.278", "Mo 0.000 3.019 -3.521", "Mo 3.019 0.000 -3.521", "Mo 4.538 4.538 -1.764", "Be 0.000 0.000 0.000"]}}, "run_times": ["r²SCAN relaxation of the crystal, in VASP, 2 runs (1 atoms): 29 to 178 s each on 16 vCPUs (AMD EPYC).", "r²SCAN relaxations of the crystal with its guest, in VASP (16 atoms): 1,997 s on 32 vCPUs (AMD EPYC).", "r²SCAN relaxations along the path, in VASP, 3 runs (16 atoms): 766 to 1,695 s each on 32 vCPUs (AMD EPYC, Intel Xeon).", "r²SCAN relaxations along the path, in VASP, 2 runs (1 atoms): 404 to 839 s each on 16 vCPUs (AMD EPYC).", "r²SCAN phonons and stiffness of the unstrained crystal, in VASP (32 atoms): 2,504 s on 32 vCPUs (Intel Xeon).", "r²SCAN phonons and stiffness of the strained crystal, in VASP (32 atoms): 2,670 s on 32 vCPUs (Intel Xeon).", "r²SCAN single point at the peak, and a trial of moments, in VASP (16 atoms): 1,004 s on 32 vCPUs (AMD EPYC).", "PBEsol relaxation of the crystal, in VASP (16 atoms): 365 s on 32 vCPUs (AMD EPYC).", "PBEsol relaxations along the path, in VASP, 3 runs (16 atoms): 252 to 1,437 s each on 32 vCPUs (AMD EPYC, Intel Xeon).", "PBEsol relaxation of the crystal, in VASP (1 atoms): 20 s on 16 vCPUs (AMD EPYC).", "PBEsol relaxations along the path, in VASP (1 atoms): 135 s on 16 vCPUs (AMD EPYC).", "RPBE relaxation of the crystal, in VASP (16 atoms): 407 s on 32 vCPUs (Intel Xeon).", "RPBE relaxations along the path, in VASP, 3 runs (16 atoms): 711 to 1,399 s each on 32 vCPUs (AMD EPYC).", "RPBE relaxation of the crystal, in VASP (1 atoms): 20 s on 16 vCPUs (AMD EPYC).", "RPBE relaxations along the path, in VASP (1 atoms): 184 s on 16 vCPUs (AMD EPYC)."]}